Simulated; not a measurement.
{"formula": "Cu4MnSi2S7", "space_group": "C2", "property": "effective masses", "method": {"name": "r²SCAN without spin–orbit coupling or phonons, as the bare bands' conductivity masses, averaged over each edge's carriers at 300 K", "program": "The DFT code and BoltzTraP2 26.3.1", "known_error": "We have no test on magnets or on bands as narrow as its electrons', whose masses depend strongly on the functional, and whose real carriers often hop as small polarons."}, "notes": ["A carrier's mass is the harmonic mean over directions.", "The distance to the next band is the least at one k-point, among the states within 0.1 eV of the edge.", "The masses are averaged over magnetic domains.", "The moments are held in their order, which a real crystal may have lost at 300 K. Another order, even of nearly the same energy, can halve or double a heavy mass.", "The remaining notes are on the crystal's structure and ground state.", "r²SCAN can choose the wrong magnetic order, or give one to a crystal that really has none."], "caution": "Some of these results are doubtful; see the notes after them.", "values": {"electron_mass_mₑ": 7.3, "electron_masses_by_direction_mₑ": {"at 4° from c": 3.4, "at 4° from the normal to the bc plane": 15, "along b": 20}, "electron_density_of_states_mass_mₑ": 6.6, "effective_density_of_conduction_states_at_300_K_per_cm3": 4.2e+20, "distance_to_the_next_conduction_band_of_its_spin_eV": 0.11, "hole_mass_mₑ": 1.4, "hole_masses_by_direction_mₑ": {"at 17° from the normal to the ab plane": 0.66, "along b": 1.9, "at 17° from a": 9.4}, "hole_density_of_states_mass_mₑ": 3.3, "effective_density_of_valence_states_at_300_K_per_cm3": 1.5e+20, "distance_to_the_next_valence_band_of_its_spin_eV": 0.01}, "structure": {"cell": {"a": 11.522, "b": 5.324, "c": 8.298, "beta": 99.52}, "sites": [["Cu", "4c", 0.1403, -0.0003, 0.4359], ["Cu", "4c", 0.2091, 0.5, 0.1424], ["Mn", "2a", 0, 0.0166, 0], ["Si", "4c", 0.077, 0.5215, 0.7108], ["S", "2b", 0, 0.2788, 0.5], ["S", "4c", 0.0645, 0.7381, 0.2262], ["S", "4c", 0.1471, 0.2765, 0.9074], ["S", "4c", 0.215, 0.741, 0.6469]], "relaxed_in": "r²SCAN", "starting_structure": "a guess, made by putting other elements into another crystal's structure, and relaxing or resizing it with learned potentials"}, "ground_state": {"method": "r²SCAN", "program": "dft", "energy_above_hull_meV_per_atom": 0, "magnetic_order": "antiferromagnetic"}, "notes_on_the_results": {"notes": ["The gap of these bands, 1.61 eV, is well under HSE06's, 2.70, but HSE06 can overstate the gaps of such compounds, so either may be the nearer.", "The magnetic cell is twice as large as the crystal's primitive cell. That folds the bands, so the next band can be the same one, brought from another wavevector.", "The remaining notes are on the crystal's structure and ground state.", "Without a U, the gap in r²SCAN of a compound with moments on an open d shell can be several times too narrow."]}, "run_times": {"this_property": ["r²SCAN single point with band energies, 8 runs (28 atoms, 96 k-points, spin-polarised): from 56 s (bands at 1 k-point) to 4.8 min (bands at 297 k-points) on 16 vCPUs (AMD EPYC), summing to 26 min.", "BoltzTraP2, band interpolation and Boltzmann transport (28 atoms, 22 bands, 586 irreducible k-points): 12 s on 4 vCPUs (AMD EPYC).", "Together these used 6.9 vCPU-hours."]}}